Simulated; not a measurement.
{"formula": "FrHS2O6F2", "space_group": "C2/c", "property": "orbital make-up of the electronic states", "method": {"name": "r²SCAN, with Löwdin's projections of the states", "program": "our DFT code", "known_error": "In our tests on 61 crystals, our DFT code and VASP agreed within 0.05 eV on a centre and 1 point on a share nine times in ten, but another choice of orbitals often changes a share by 10 to 60% of itself, and typically moves a centre by 0.1 eV, or by 0.3 for an early metal's d and 0.7 for a metal's p."}, "notes": ["Our DFT code projects the states on free atoms' orbitals, made orthogonal by Löwdin's method, and our own script averages over energy, so counts and shares are approximate.", "A shell's centre is the mean energy of the middle 80% of its filled states, over all its element's atoms, and its marks are the means around their 10% and 90% points. Its count includes its share of the bonds, so a formally empty shell has one too.", "Energies are from the valence-band top, and states are counted down to −12 eV. A shell may have gaps between its marks, so its centre is a mean and needn't be a level. Weight in a distant band can pull a mark far out, and the centre too.", "The shares of the highest filled and the lowest empty state are means over any states that are degenerate with them. Those within 0.3 eV can differ, since a flatter band nearby can outweigh that state.", "The values leave out spin–orbit coupling.", "The remaining notes are on the crystal's structure and ground state.", "Nearly all the compounds of Fr from which the hull is built are copies of like elements' compounds, so a missing competing phase is likelier than usual.", "The gap in r²SCAN is typically 20 to 30% too narrow, by our tests."], "caution": "Some of these results are doubtful; see the notes after them.", "values": {"filled_shells": {"H 1s": {"electrons_per_atom": 0.4, "centre_eV": -8.75, "lower_mark_eV": -10.2, "upper_mark_eV": -4.2}, "S 3p": {"electrons_per_atom": 1.3, "centre_eV": -5.94, "lower_mark_eV": -8.8, "upper_mark_eV": -2.6}, "O 2p": {"electrons_per_atom": 4.8, "centre_eV": -2.55, "lower_mark_eV": -6.6, "upper_mark_eV": -0.4}, "F 2p": {"electrons_per_atom": 5.4, "centre_eV": -4.62, "lower_mark_eV": -8.6, "upper_mark_eV": -2.1}}, "shares_within_0.3_eV_of_the_valence_band_top_percent": {"O 2p": 98, "the rest": 1}, "shares_within_0.3_eV_of_the_conduction_band_bottom_percent": {"O 2p": 6, "F 2p": 3, "H 1s": 3, "S 3p": 1, "the rest": 88}, "shares_of_the_highest_filled_state_percent": {"O 2p": 97, "the rest": 3}, "shares_of_the_lowest_empty_state_percent": {"O 2p": 5, "F 2p": 3, "H 1s": 2, "S 3p": 1, "the rest": 89}}, "structure": {"cell": {"a": 13.908, "b": 7.782, "c": 9.627, "beta": 129.74}, "sites": [["Fr", "4e", 0, 0.1163, 0.25], ["H", "4c", 0.25, 0.25, 0], ["S", "8f", 0.1719, 0.3477, 0.7211], ["O", "8f", 0.0781, 0.2177, 0.6483], ["O", "8f", 0.2197, 0.3847, 0.6301], ["O", "8f", 0.227, 0.1649, 0.0797], ["F", "8f", 0.1043, 0.4803, 0.2053]], "relaxed_in": "r²SCAN", "starting_structure": "a guess, made by putting other elements into another crystal's structure, with its cell estimated from like compounds, by learned potentials and a fit to DFT's volumes"}, "ground_state": {"method": "r²SCAN", "program": "our DFT code", "energy_above_hull_meV_per_atom": 0, "magnetic_order": "none"}, "notes_on_the_results": {"notes": ["What a shell has below the lowest energy that is counted, as in the 2s bands of N, O and F, is left out, so its count can be short. That limit may run through a band here, so the marks and centres of H 1s may depend on it.", "The rest of the states lies in shells that aren't named, such as most elements' outer s, or in no orbital, as between the atoms. At the conduction-band bottom it is so large that the named shells are a poor description. Most metals' empty p shells aren't projected on, so their neighbours' counts and shares take in part of that weight."]}, "run_times": {"this_property": ["Our DFT code, r²SCAN single point with density of states (24 atoms, 4×4×4 k-mesh, 9×9×9 k-mesh for the density of states): 80 s on 16 vCPUs (Intel Xeon)."]}}